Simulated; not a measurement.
{"reaction": "NbI5 + Al(N(CH3)2)3 → Nb(N(CH3)2)I4 + Al(N(CH3)2)2I", "what": "Exchange of ligands in the gas: I on Nb changes places with N(CH3)2 on the Al of Al(N(CH3)2)3.", "about": "One reaction of two uncharged molecules in the gas. The first is a precursor for atomic layer or chemical vapour deposition, a fragment of one or the product of its earlier exchanges, and the other a co-reactant, etchant, by-product or radical that it may meet. Such reactions run where doses overlap, and are only analogues of those on a surface. The reaction was listed by rule, so the same pair may react faster in another way, and its molecules may never have been made. Each is taken as a monomer, though some, such as BH3 and many of Al's, dimerise. Formulas show which atoms are joined, and no multiple bonds.", "method": {"program": "PySCF 2.15.1, in Gaussian basis sets with density fitting. Elements beyond Kr have scalar-relativistic core potentials, and lighter ones no relativity.", "search": "The learned potential OrbMol-v2 searched each molecule's shapes, conformers and spins. It sought the path from random guesses with the bonds half made, and by drawing the free molecules together, and followed each saddle down on both sides. Isomers of one complex are taken to interconvert freely.", "structures": "The lowest few forms of each molecule and the lowest path's saddles were relaxed in ωB97X-D3(BJ), in def2-TZVP with def2-SVP on C and H. So were that path's intermediates, and the reactants' complex and the deepest one where the potential binds them by over 34 kJ/mol, in one whole spin. That functional also gave the harmonic vibrations (by finite differences), the dipoles, the Mayer bond orders and the Hirshfeld charges, whose free atoms are spherical, spin-restricted Hartree–Fock ones.", "energies": "Single points on those structures in def2-TZVPD, with no counterpoise correction. ωB97M-V is the main method, and each molecule has the spin that is lowest in it. Open shells are unrestricted, and so is a singlet saddle, pair's complex or molecule with a partly filled d shell, where ωB97X-D3(BJ) finds that lower. Those states were tested for stability only in that functional, from which the others start. The d⁰ molecules of Cr, Ru and Os were tested too, unless a doubt says otherwise, but are taken as open shells only where all four functionals prefer that by 8 kJ/mol or more, since exact exchange favours it. Other singlet molecules are restricted and untested. r²SCAN has no exact exchange, and usually puts barriers too low. Spin–orbit coupling is left out, but for the levels of free O, OH and halogen atoms, which are from separate first-order PBE0 runs in our DFT code.", "thermal_terms": "Ideal gases at 1 bar, of rigid rotors with unscaled harmonic vibrations, each in one conformer. The entropy of modes under about 100 cm⁻¹ is damped by Grimme's formula. All the methods share these terms.", "rates": "Transition-state theory from the free reactants over each saddle, with Eckart's tunnelling. That is in series with their meeting, as hard spheres 5 Å across, and with the products' parting, by detailed balance with such a meeting (or for a single product, with its falling apart at kT/h). They're forward rates, in the limit of high pressure, with any complex in a steady state. An error of 10 kJ/mol changes one eightfold at 300 °C. The shared entropies' error can be tenfold too, and isn't in the spread."}, "known_errors": ["Against measurements on small molecules, ωB97M-V missed three of our five marks. Its reaction enthalpies are off by 7 kJ/mol on average (8%) in 27 cases with no transition metal, which passed, and by 20 (24%) in 14 with one, which missed. Its 16 rates of abstraction are off threefold on average, which passed. Its 12 other rates are off twentyfold, and their changes between like cases by 106%, which missed. The worst are its only two of transition metals: Ti(NMe2)4 with NH3 is ten million times too slow, for no known reason, and Fe(CO)4 with H2, which changes spin, 20,000 times too fast. Its 20 activation energies are off by 7 kJ/mol (42%), which missed. In that order CCSD(T), which lacks that Ti case, is off by 6%, 16%, elevenfold, eightfold and 21%. Four more cases have no calculated rate. Nearly all the rates are of silanes and germanes, and none is of Mo, W, Ru, Rh or Ir, nor of an exchange between centres, a silylation, an addition to an oxo or a transfer of O.", "In 47 random cases with a rate, most of them small, a separate search from other random starts gave one over ten times higher in 1 (2%), by 300,000 times, and over ten times lower in 2.", "DFT refines only the potential's lowest saddle for a stage, unless that fails. "], "molecules": {"NbI5": {"spin": "singlet", "reacting_bonds": ["Nb–I 2.60 Å, order 1.27"], "charges_e": ["Nb +0.46"], "dipole_D": 0.14, "symmetry_number": 6}, "Al(N(CH3)2)3": {"spin": "singlet", "reacting_bonds": ["Al–N 1.78 Å, order 1.11"], "charges_e": ["Al +0.58"], "dipole_D": 0.0, "symmetry_number": 6}, "Nb(N(CH3)2)I4": {"spin": "singlet", "reacting_bonds": ["Nb–N 1.88 Å, order 1.33"], "charges_e": ["Nb +0.56"], "dipole_D": 4.67, "symmetry_number": 2}, "Al(N(CH3)2)2I": {"spin": "singlet", "reacting_bonds": ["Al–I 2.46 Å, order 1.13"], "charges_e": ["Al +0.52"], "dipole_D": 2.3, "symmetry_number": 2}}, "reaction_enthalpy_at_298_K_kJ_mol": {"ωB97M-V": -94.4, "PW6B95-D3(BJ)": -74.4, "PBE0-D3(BJ)": -84.9, "r²SCAN-D4": -80.6, "range": "20.0 kJ/mol, 24% of their mean size", "signs": "agree"}, "of_which_zero_point_kJ_mol": 1.2, "reaction_entropy_at_298_K_J_mol_K": 29.5, "ωB97M-V_reaction_free_energy_at_1_bar_kJ_mol": {"100 °C": -105.2, "200 °C": -107.9, "300 °C": -110.6, "400 °C": -113.3}, "paths": [{"whole_spin": "singlet", "tries": 248, "path": "The lowest that one search found. A lower one may exist.", "another_search": "Those tries were in two searches, of which the other gave a path that DFT didn't confirm whole.", "stages": [{"no_barrier": "On the potential the free reactants can fall together into an intermediate with both the old and the new bonds with no barrier. ωB97X-D3(BJ) single points at 21 places on that approach, from +13 to -136 kJ/mol over those molecules in their lowest spins, show none over 4 kJ/mol, though one between two of them wouldn't show, and that functional and basis tend to bind more than ωB97M-V does."}, {"saddle_between": "an intermediate with both the old and the new bonds and the products' complex, by descents in DFT", "imaginary_mode_cm-1": "46i", "enthalpy_over_the_free_reactants_at_298_K_kJ_mol": {"ωB97M-V": -81.8, "PW6B95-D3(BJ)": -81.2, "PBE0-D3(BJ)": -73.3, "r²SCAN-D4": -48.6, "range": "33.2 kJ/mol, 47% of their mean size", "signs": "agree"}, "of_which_zero_point_kJ_mol": 6.7, "entropy_at_298_K_J_mol_K": -209.5, "parting": ["Nb–I 3.02 Å, order 0.55", "Al–N 2.97 Å, order 0.05"], "forming": ["Nb–N 1.96 Å, order 1.08", "Al–I 2.48 Å, order 0.93"], "charge_on_the_first_reactants_atoms_e": -0.12, "structure_Å": "Nb 0.00 0.00 0.00; I -0.33 0.70 -2.61; I -2.81 1.10 0.13; I 0.61 2.64 0.20; I 2.41 -0.91 -0.40; I -1.38 -2.22 -0.53; Al -2.75 0.63 2.57; C -2.67 -1.45 4.50; H -3.56 -1.65 5.12; H -2.08 -2.38 4.47; H -2.07 -0.69 5.02; N -3.03 -1.01 3.16; C -3.73 -2.04 2.42; H -3.12 -2.95 2.30; H -3.98 -1.68 1.41; H -4.68 -2.32 2.92; C 0.34 1.02 3.04; H 1.43 1.11 3.20; H -0.05 2.00 2.80; H -0.12 0.65 3.97; N 0.10 0.07 1.96; C 0.42 -1.29 2.43; H 0.38 -2.03 1.62; H -0.31 -1.59 3.19; H 1.44 -1.30 2.84; C -3.13 2.03 4.99; H -3.88 2.82 5.20; H -3.59 1.07 5.25; H -2.28 2.20 5.67; N -2.74 2.06 3.59; C -2.28 3.37 3.18; H -3.06 4.14 3.32; H -1.39 3.70 3.76; H -1.99 3.37 2.12"}], "lowest_complexes_found": [{"what": "the products' complex", "enthalpy_over_the_free_reactants_at_298_K_kJ_mol": {"ωB97M-V": -178.6, "PW6B95-D3(BJ)": -175.4, "PBE0-D3(BJ)": -171.4, "r²SCAN-D4": -146.9, "range": "31.7 kJ/mol, 19% of their mean size", "signs": "agree"}, "entropy_at_298_K_J_mol_K": -233.3, "parting": ["Nb–I 4.78 Å, order 0.00", "Al–N 1.94 Å, order 0.61"], "forming": ["Nb–N 2.26 Å, order 0.57", "Al–I 2.51 Å, order 1.13"], "other_bonds_between_the_two": ["Nb–N 2.26 Å, order 0.57"], "charge_on_the_first_reactants_atoms_e": 0.05}, {"what": "an intermediate with both the old and the new bonds", "enthalpy_over_the_free_reactants_at_298_K_kJ_mol": {"ωB97M-V": -111.8, "PW6B95-D3(BJ)": -120.4, "PBE0-D3(BJ)": -109.9, "r²SCAN-D4": -86.1, "range": "34.3 kJ/mol, 32% of their mean size", "signs": "agree"}, "entropy_at_298_K_J_mol_K": -209.7, "parting": ["Nb–I 2.88 Å, order 0.78", "Al–N 1.98 Å, order 0.56"], "forming": ["Nb–N 2.25 Å, order 0.55", "Al–I 2.61 Å, order 0.62"], "charge_on_the_first_reactants_atoms_e": 0.16}, {"what": "the reactants' complex", "enthalpy_over_the_free_reactants_at_298_K_kJ_mol": {"ωB97M-V": -36.5, "PW6B95-D3(BJ)": -48.1, "PBE0-D3(BJ)": -40.2, "r²SCAN-D4": -30.1, "range": "18.0 kJ/mol, 46% of their mean size", "signs": "agree"}, "entropy_at_298_K_J_mol_K": -177.3, "parting": ["Nb–I 2.66 Å, order 1.16", "Al–N 1.79 Å, order 1.11"], "forming": ["Nb–N 4.19 Å, order 0.00", "Al–I 3.16 Å, order 0.17"], "charge_on_the_first_reactants_atoms_e": 0.2}]}], "rates": {"°C": [100, 200, 300, 400], "log10_rate_constant_cm3_per_molecule_and_s": {"ωB97M-V": [-9.7, -9.7, -10.0, -10.8], "PW6B95-D3(BJ)": [-9.7, -9.7, -10.0, -10.8], "PBE0-D3(BJ)": [-9.7, -9.8, -10.6, -11.4], "r²SCAN-D4": [-10.7, -11.9, -12.7, -13.3], "range": [1.0, 2.2, 2.7, 2.5]}, "ωB97M-V_log10_chance_per_collision": [0.0, 0.0, -0.4, -1.2], "ωB97M-V_limited_at_300_°C_by": "a saddle", "ωB97M-V_tunnelling_factor_at_the_highest_saddle": [1.0, 1.0, 1.0, 1.0]}, "doubts": ["Some of these results are doubtful; see the notes after them."], "notes_on_the_results": {"doubts": ["Its highest saddle lies below the free reactants in electronic energy, where transition-state theory overstates the rate."]}, "run_times": ["search over shapes, conformers and spins, with the learned potential OrbMol-v2, 3 runs (6 to 20 atoms): 17 to 65 s each on 4 vCPUs (AMD EPYC).", "ωB97X-D3(BJ) relaxations and vibrations, and single points in four functionals, in PySCF, 2 runs (6 to 20 atoms): 1,324 to 2,190 s each on 8 vCPUs (AMD EPYC).", "search over shapes, conformers and spins, with the learned potential OrbMol-v2 (28 atoms): 123 s on 16 vCPUs (AMD EPYC).", "ωB97X-D3(BJ) relaxations and vibrations, and single points in four functionals, in PySCF, 2 runs (14 to 28 atoms): 1,302 to 2,023 s each on 16 vCPUs (AMD EPYC, Intel Xeon).", "search for a reaction's path, with the learned potential OrbMol-v2, 2 runs (34 atoms): 2,183 to 3,596 s each on 16 vCPUs (AMD EPYC).", "a saddle search in PySCF, with no result as it passed its time limit: 60,004 s on 32 vCPUs (AMD EPYC).", "ωB97X-D3(BJ) saddle search and vibrations, and single points in four functionals, in PySCF (34 atoms): 43,424 s on 60 vCPUs (Intel Xeon).", "ωB97X-D3(BJ) saddle search and vibrations, and single points in four functionals, in PySCF, 2 runs (34 atoms): 27,102 to 30,773 s each on 32 vCPUs (AMD EPYC, Intel Xeon).", "ωB97X-D3(BJ) relaxation of a complex, its vibrations, and single points in four functionals, in PySCF, 6 runs (34 atoms): 14,792 to 20,027 s each on 32 vCPUs (AMD EPYC, Intel Xeon).", "ωB97X-D3(BJ) single points along a path, in PySCF (34 atoms): 2,374 s on 32 vCPUs (AMD EPYC)."]}